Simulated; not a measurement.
{"film": "amorphous In–Ta oxide (In:Ta = 5:1)", "defect": "an oxygen vacancy", "series": "Oxygen vacancies in amorphous In–Ta oxide (In:Ta = 5:1), from site to site", "method": "Plane-wave PAW DFT in our DFT code, at the one k-point (¼, ¼, ¼) and at the film's own fixed lattice. r²SCAN found the structures, with the middle of a smooth cutoff at 330 eV in the searches and then at 540 eV. HSE06, DD-PBE0 and HISS are single points at those structures, at 510 eV. DD-PBE0 has 1/ε∞ = 0.243 of exact exchange, by the film's calculated ε∞, and HISS is a double range-separated hybrid. An even number of electrons was relaxed without spin, and then tested for a lower magnetic state in r²SCAN, but in the hybrids' single points only at saddles with a narrow gap, and where Ta has about a fifth or more of r²SCAN's highest filled level. \"HSE06, relaxed\" is no single point, but has each structure converged again in HSE06. At each charge DFT relaxed starting structures about the site, and for a full shell that stayed there a learned potential proposed more. The lowest form at the site was taken, which needn't be the lowest in the cell. Where hops were searched, it then settled, step by step, into any lower minimum that it reaches with its electrons kept, either over less than 0.2 eV or, if that minimum is no hop away, by a way no higher than its lowest hop. Values are for the settled form unless they say otherwise. No search was made for single electrons on one or two Ta ions, which r²SCAN may not hold. A vacancy lies at that O site of the perfect film which is left over when all O are matched to those by the least movement, so it can move while trapped electrons stay on some of the same metals. An ionised one often settles at another site, and its main level then includes that move. Annealing, which wasn't done, would let an ionised one find lower sites and the glass close up further about it, and so raise its levels. Where no other start held two electrons, some moved metals or an O by 1 to 3 Å to make room for them, and how fast such a form arises is unknown. A hop moves an O or H by over 1.5 Å to another site, or changes what an H is bonded to. It keeps any trapped electrons at every minimum and saddle on its way, and in r²SCAN has a barrier back of at least 0.15 eV. Its barrier is r²SCAN's highest saddle over the start, with no zero-point energy or correction for images. Where it has several, those within 0.1 eV of that one were tested too, and some lower ones, as where its prefactor is large. Its rate adds the waiting time over any of them that lengthens the wait by a quarter or more in some method. An untested one may still be the slowest. A rate is along that one way, and counts no time in any minimum but the start. A hop's end may fall further. A single hop may be undone, so these aren't the activation energies of diffusion. Climbing-image nudged elastic bands (NEBs) ran towards the likeliest neighbouring minima. A saddle was sought at each hump, and any that converged was relaxed down both sides, until saddles, or NEBs with no hump, joined the two ends, or a few rounds had run. The lowest hops found are given, with each sort of end in turn. Rates are from harmonic transition-state theory with quantum modes and no thermal expansion, times Skodje and Truhlar's tunnelling factor for a parabolic barrier. A prefactor is one saddle's rate divided by exp(−barrier/kT), so it includes the zero-point energy, which the barrier leaves out. Every method's rate has r²SCAN's prefactor, in which any other mode within 15 cm⁻¹ of zero counts as 15. The modes are the whole cell's, at the lower cutoff. Structures and charges are r²SCAN's. A metal counts as bonded to O and to H within 2.65 and 2.45 Å for In and 2.6 and 2.3 Å for Ta. A bond to O is broken or made if it passes that by 0.15 Å on both sides. Coordinates are in Å from the O, the vacant site, the H or the middle of two H.", "film's_making": "The film is modelled by 6 cubic and periodic cells of 160 atoms, with no surface and no hydrogen of their own. They're fully oxidised (In at +3, Ta at +5), so no cation dopes them, and they have no carriers. A learned potential cooled each from a melt, at 30 K/ps from 1,900 to 700 K, at no pressure. Its cations began mixed at random, and cells so small can't show whether they would separate. r²SCAN relaxed the cells to zero pressure, though a cube keeps a shear stress, mostly of 1 to 2 GPa, and aged them: it put a vacancy (neutral, and +2) or a proton at each O, or a hydride beside each metal atom, relaxed, undid that and relaxed again, and kept forms that were over 0.04 eV lower with no O–O or metal–metal bond. A wider search can still find lower ones. A sputtered or ALD film isn't made so, and its structure may differ.", "known_errors": "A random sample of defects was repeated, across some tens of amorphous oxides of In or Sn with various other cations. At the same structures, 55 r²SCAN barriers differed in VASP by 0.04 eV (root mean square; 5% of their mean). Against the RPA at the same structures, 227 barriers differed by 14% of their mean in r²SCAN, 8% in HSE06, 7% in DD-PBE0 and 18% in HISS (root mean squares). On average r²SCAN's were 7% lower, and HISS's 7% higher. The following tests are of the same methods in amorphous In–Ga–Zn oxides, and not in this film. At 34 sites r²SCAN's search was repeated with twice the effort and another seed. Of their 50 lowest barriers, 37 stayed within 0.05 eV. The rest moved by a median of 24%, and three several-fold, mostly as the defect began in another form. At the full cutoff and with opposite finite differences, 12 hops' r²SCAN prefactors moved by 0.08 of a decade (root mean square; 20%), but the harmonic approximation itself wasn't tested. Converged again in cells eight times as large, in r²SCAN at the lower cutoff, 61 barriers moved by 0.10 eV (root mean square; 12% of their mean), and most where the defect rearranges the film widely. Nine more had saddles whose filled level lay over r²SCAN's conduction edge or within 0.3 eV of it, and at least four of those ionised. Even with their electrons kept at the defect, the nine fell by 25% on average (17% in HSE06 at those structures), and two by over 75%. ", "lab_check": "Nothing that this method gives for defects in this film has been checked against measurements. Against six measured amorphous oxides with Sn or Mg, HSE06's gaps were on average 31% too narrow, and HISS's and DD-PBE0's 12 and 15% off (root mean squares). What follows is of the same method in oxides of In, Ga and Zn alone. We found no measured barrier or rate that is known to be this defect's, so these values are unchecked. Models of films' anneals and transistors' drift that were built on like calculations have missed their tests against measurements.", "cell": {"atoms": "In50 Ta10 O100", "side_Å": 12.75, "film's_density_g/cm³": 7.25}, "site": "cell 3, site 99 (In4), an O that was chosen at random, apart from its cell's others", "charges": [{"charge": "+2", "start": {"vacant_O_site_in_the_perfect_film,_which_isn't_the_chosen_one": {"its_metals_(and_how_many_O_each_has)": "Ta at 2.00 Å (7 O), In at 2.13 Å (7 O), In at 2.17 Å (6 O), In at 2.54 Å (6 O)", "Bader_charge_e": -1.3, "electron's_potential_energy_over_the_mean_at_O_eV": 0.2}}, "search": "34 relaxations at neighbouring places, 62 NEBs and 57 saddles", "hops": [{"hop": "the vacancy moves", "saddles_on_the_way": 2, "film's_change": {"furthest_move": "O by 1.74 Å", "move_over_0.5_Å": "4 O and 1 In", "bonds_broken": "5 In–O and 1 Ta–O", "bonds_made": "7 In–O"}, "saddle": {"its_unstable_mode_moves_most": "O", "moving_O's_metals": "Ta at 1.85 Å (6 O), In at 2.01 Å (5 O), In at 2.49 Å (6 O)", "atoms_within_3.5_Å_of_the_moving_O_xyz": "O 0.00 0.00 0.00; Ta -1.34 0.39 -1.23; In 1.99 -0.30 0.03; O -2.02 1.06 0.53; In -0.61 1.07 2.17; O 1.50 0.22 2.14; O -1.80 -1.50 -1.23; O 1.49 -2.29 0.46; O 1.74 -0.75 -2.10; In -0.54 -2.78 -0.19; O -1.08 2.25 -1.99; O -0.59 -0.04 -3.15; O 1.77 2.01 -1.89; In 0.74 -1.83 2.64; O -1.17 -0.82 2.99; O -0.43 3.04 1.42", "imaginary_wavenumber_cm⁻¹": 66}, "end": {"metals_about_the_emptied_site": "In3Ta"}, "end_over_the_start_eV": {"r²SCAN": 0.01, "HSE06": -0.11, "DD-PBE0": -0.11, "HISS": -0.18, "HSE06, relaxed": -0.1}, "barrier_eV": {"r²SCAN": 0.24, "HSE06": 0.08, "DD-PBE0": 0.09, "HISS": -0.04, "HSE06, relaxed": 0.09}, "barrier's_range_across_methods": {"eV": 0.28, "percent_of_their_mean": 295}, "zero-point_change_eV": 0.05, "other_saddles_that_slow_it": [{"over_r²SCAN's_highest_eV": {"r²SCAN": -0.13, "HSE06": 0.0, "DD-PBE0": -0.01, "HISS": 0.11}, "imaginary_wavenumber_cm⁻¹": 56, "zero-point_change_eV": 0.0, "prefactor_THz": {"100 °C": 3.6, "250 °C": 3.8, "400 °C": 3.9}}], "rates": {"100 °C": {"prefactor_THz": 0.27, "log10_of_the_rate_per_second": {"r²SCAN": 8.1, "HSE06": 10.3, "DD-PBE0": 10.2, "HISS": 11.4, "HSE06, relaxed": 10.1}, "range_in_decades": 3.3}, "250 °C": {"prefactor_THz": 0.35, "log10_of_the_rate_per_second": {"r²SCAN": 9.2, "DD-PBE0": 10.6, "HSE06, relaxed": 10.6}, "range_in_decades": 1.4}, "400 °C": {"prefactor_THz": 0.39, "log10_of_the_rate_per_second": {"r²SCAN": 9.8}}}, "notes": ["No rate is given where the highest saddle counted, with its zero-point energy, is under 2kT, or where it would pass kT/h, as the theory then fails.", "Its rates count the other saddle given too, while the barrier and the prefactor beside them are those of r²SCAN's highest alone. A height over it is from single points at both saddles, as the search left them, with spin tested only at a narrow gap. Relaxed HSE06 takes HSE06's."]}, {"hop": "the vacancy moves", "saddles_on_the_way": 2, "film's_change": {"furthest_move": "O by 2.17 Å", "move_over_0.5_Å": "5 O and 1 In", "bonds_broken": "3 In–O and 1 Ta–O", "bonds_made": "4 In–O and 1 Ta–O"}, "saddle": {"its_unstable_mode_moves_most": "O", "moving_O's_metals": "Ta at 1.91 Å (6 O), In at 2.00 Å (6 O)", "atoms_within_3.5_Å_of_the_moving_O_xyz": "O 0.00 0.00 0.00; Ta 1.32 0.67 -1.20; In 0.04 -0.46 1.95; O -0.07 0.06 -2.56; O 2.50 -0.72 -0.57; O 0.04 2.47 -1.09; O 0.11 1.64 2.16; O -1.30 -2.44 0.70; O 2.28 1.87 -0.03; Ta -0.35 2.95 0.91; O -2.33 -0.26 2.08; O 0.61 -2.75 -1.44; Ta 0.50 -3.23 0.42; O 2.16 0.08 2.55; In -3.24 0.82 0.45; O 0.72 -2.49 2.25; In -1.47 1.78 -2.58", "imaginary_wavenumber_cm⁻¹": 108}, "end": {"metals_about_the_emptied_site": "In2Ta"}, "end_over_the_start_eV": {"r²SCAN": -0.27, "HSE06": -0.09, "DD-PBE0": -0.11, "HISS": 0.15, "HSE06, relaxed": -0.07}, "barrier_eV": {"r²SCAN": 0.57, "HSE06": 0.58, "DD-PBE0": 0.58, "HISS": 0.64, "HSE06, relaxed": 0.62}, "barrier's_range_across_methods": {"eV": 0.07, "percent_of_their_mean": 12}, "zero-point_change_eV": 0.0, "rates": {"100 °C": {"prefactor_THz": 1.5, "log10_of_the_rate_per_second": {"r²SCAN": 4.5, "HSE06": 4.4, "DD-PBE0": 4.4, "HISS": 3.5, "HSE06, relaxed": 3.9}, "range_in_decades": 1.0}, "250 °C": {"prefactor_THz": 1.6, "log10_of_the_rate_per_second": {"r²SCAN": 6.7, "HSE06": 6.6, "DD-PBE0": 6.6, "HISS": 6.0, "HSE06, relaxed": 6.3}, "range_in_decades": 0.7}, "400 °C": {"prefactor_THz": 1.6, "log10_of_the_rate_per_second": {"r²SCAN": 7.9, "HSE06": 7.9, "DD-PBE0": 7.9, "HISS": 7.4, "HSE06, relaxed": 7.6}, "range_in_decades": 0.5}}}, {"hop": "the vacancy moves", "saddles_on_the_way": 4, "at_the_highest": "a rearrangement on the way", "film's_change": {"furthest_move": "O by 1.93 Å", "move_over_0.5_Å": "11 O and 6 In", "bonds_broken": "16 In–O", "bonds_made": "13 In–O"}, "saddle": {"its_unstable_mode_moves_most": "O", "moving_O's_metals": "In at 2.09 Å (6 O), In at 2.10 Å (6 O), In at 2.14 Å (6 O)", "atoms_within_3.5_Å_of_the_moving_O_xyz": "O 0.00 0.00 0.00; In 1.86 0.67 0.66; In -1.57 1.24 -0.62; In -0.03 -2.13 0.16; O 1.78 -1.33 1.59; O -2.72 -0.62 -0.55; O 0.63 -2.10 -1.83; O -1.98 1.54 1.43; In -1.76 -0.26 2.40; In 0.03 -0.60 -3.01; O 2.13 2.44 -0.51; O -1.49 -2.33 1.79; O -1.65 0.62 -2.78; O -0.46 2.84 -1.61; O 3.13 -0.55 -0.90; O 1.49 0.93 2.82", "imaginary_wavenumber_cm⁻¹": 58}, "end": {"metals_about_the_emptied_site": "In4"}, "end_over_the_start_eV": {"r²SCAN": 0.36, "HSE06": 0.39, "DD-PBE0": 0.39, "HISS": 0.5}, "barrier_eV": {"r²SCAN": 0.69, "HSE06": 0.67, "DD-PBE0": 0.67, "HISS": 0.74, "HSE06, relaxed": 0.68}, "barrier's_range_across_methods": {"eV": 0.07, "percent_of_their_mean": 10}, "zero-point_change_eV": 0.02, "rates": {"100 °C": {"prefactor_THz": 4.8, "log10_of_the_rate_per_second": {"r²SCAN": 3.4, "HSE06": 3.6, "DD-PBE0": 3.7, "HISS": 2.7, "HSE06, relaxed": 3.5}, "range_in_decades": 0.9}, "250 °C": {"prefactor_THz": 5.7, "log10_of_the_rate_per_second": {"r²SCAN": 6.1, "HSE06": 6.3, "DD-PBE0": 6.3, "HISS": 5.6, "HSE06, relaxed": 6.2}, "range_in_decades": 0.7}, "400 °C": {"prefactor_THz": 6.1, "log10_of_the_rate_per_second": {"r²SCAN": 7.6, "HSE06": 7.8, "DD-PBE0": 7.8, "HISS": 7.3, "HSE06, relaxed": 7.7}, "range_in_decades": 0.5}}, "notes": ["At the end, relaxing in HSE06 led to another structure, with a move of 0.7 Å, so that has no value."]}]}, {"charge": "0", "start": {"vacant_O_site_in_the_perfect_film": {"its_metals_(and_how_many_O_each_has)": "In at 2.15 Å (6 O), In at 2.18 Å (6 O), In at 2.21 Å (6 O), In at 2.26 Å (6 O)", "Bader_charge_e": -1.29, "electron's_potential_energy_over_the_mean_at_O_eV": -0.08}, "trapped_electrons": {"of_the_highest_filled_level": "In with 4 O has 23% (and gains 0.73 e), In with 5 O has 10% (and gains 0.27 e)", "closest_of_those_metals": "In–In at 3.14 Å, against 3.86 in the perfect film"}}, "search": "14 relaxations at neighbouring places, 17 NEBs and 12 saddles", "ionising": "It can give electrons to the conduction band. In r²SCAN the lowest such way found has its top 0.04 eV over the start. That is only an upper bound, and has no rate, since the band lies well over its true edge at this k-point.", "hops": "None with a converged saddle and its electrons trapped all the way was found within about 3.5 eV, which doesn't show that there is none.", "notes": ["The search went on past any minimum in which its electrons stayed on the same two metals, or in the same lone pair of a Sn, Sb or Ge, and counted that as its own site."]}], "note_on_the_runs": "A run of rough relaxations has up to four, with the time of all and the steps of the longest.", "run_times": ["rough r²SCAN relaxations of a search, in our DFT code, 18 runs (159 atoms): 139 to 1,013 s each on 4 vCPUs (AMD EPYC, AMD EPYC 9755, Intel Xeon).", "rough r²SCAN bands, with their saddles and descents, in our DFT code, 79 runs (159 atoms): 187 to 7,031 s each on 4 vCPUs (AMD EPYC, AMD EPYC 9755, Intel Xeon).", "r²SCAN saddle search and single point, in our DFT code, 4 runs (159 atoms): 320 to 499 s each on 8 vCPUs (AMD EPYC, Intel Xeon 6975P-C).", "single points in HSE06, DD-PBE0, HISS, with the search for lower states, in our DFT code, 6 runs (159 atoms): 46 to 62 s each on one H100.", "HSE06 saddle search and single point, in our DFT code, 3 runs (159 atoms): 33 to 38 s each on one H100.", "r²SCAN relaxation and single point, in our DFT code, 3 runs (159 atoms): 267 to 354 s each on 8 vCPUs (AMD EPYC, AMD EPYC 9755).", "HSE06 relaxation and single point, in our DFT code, 3 runs (159 atoms): 28 to 30 s each on one H100.", "the whole cell's rough r²SCAN force constants, by finite differences, in our DFT code, 5 runs (159 atoms): 165 to 201 s each on one H100.", "single points in r²SCAN, HSE06, DD-PBE0, HISS, with the search for lower states, in our DFT code, 2 runs (159 atoms): 46 to 65 s each on one H100."]}